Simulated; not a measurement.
{"formula": "PdZr2S4", "space_group": "Cm", "property": "effective masses", "method": {"name": "r²SCAN without spin–orbit coupling or phonons, as the bare bands' conductivity masses, averaged over each edge's carriers at 300 K", "program": "The DFT code and BoltzTraP2 26.3.1"}, "notes": ["A carrier's mass is the harmonic mean over directions.", "The distance to the next band is the least at one k-point, among the states within 0.1 eV of the edge.", "Coordinates of k are in the reciprocal axes of the conventional cell."], "caution": "Some of these results are doubtful; see the notes after them.", "structure": {"cell": {"a": 13.867, "b": 3.749, "c": 6.446, "beta": 117.38}, "sites": [["Pd", "2a", 0, 0, 0], ["Zr", "2a", 0.1886, 0, 0.5173], ["Zr", "2a", 0.6691, 0, 0.0126], ["S", "2a", 0.0626, 0, 0.7158], ["S", "2a", 0.2952, 0, 0.2902], ["S", "2a", 0.5651, 0, 0.2605], ["S", "2a", 0.7988, 0, 0.8093]], "relaxed_in": "r²SCAN", "starting_structure": "a guess, made by putting other elements into another crystal's structure, and relaxing or resizing it with learned potentials"}, "values": {"electron_mass_mₑ": 0.89, "electron_masses_by_direction_mₑ": {"at 2° from the normal to the bc plane": 0.7, "along b": 0.86, "at 2° from c": 1.3}, "electron_density_of_states_mass_mₑ": 1.0, "effective_density_of_conduction_states_at_300_K_per_cm3": 2.6e+19, "conduction_bottom_at": "Γ", "distance_to_the_next_conduction_band_eV": 0.32, "hole_mass_mₑ": 0.94, "hole_masses_by_direction_mₑ": {"at 11° from c": 0.59, "at 11° from the normal to the bc plane": 1.2, "along b": 1.5}, "hole_density_of_states_mass_mₑ": 1.5, "effective_density_of_valence_states_at_300_K_per_cm3": 4.6e+19, "valence_top_at": "near k = (0, 0.1, 0)", "distance_to_the_next_valence_band_eV": 0.05}, "ground_state": {"method": "r²SCAN", "program": "dft", "energy_above_hull_meV_per_atom": 15, "magnetic_order": "none"}, "notes_on_the_results": {"notes": ["The gap of these bands, 0.64 eV, is well under HSE06's with spin–orbit coupling, 1.10, so their edges may be other states than the real ones, or have other shapes.", "The remaining notes are on the crystal's structure and ground state.", "At its size, the gap in r²SCAN is typically 20 to 40% too narrow, by our tests, and can be under half the real one."], "on_the_method": {"known_error": "These bands' gap is far from HSE06's, which our tests don't cover, and a light band's mass can then be off by a factor of two or more."}}, "run_times": {"this_property": ["r²SCAN single point with band energies, 2 runs (7 atoms, 160 k-points): 10 s (bands at 1 k-point) and 20 s (bands at 112 k-points) on 4 vCPUs (AMD EPYC).", "r²SCAN single point with band energies, 4 runs (7 atoms, 160 k-points): from 10 s (bands at 294 k-points) to 13 s (bands at 320 k-points) on 16 vCPUs (AMD EPYC), summing to 45 s.", "BoltzTraP2, band interpolation and Boltzmann transport (7 atoms, 5 bands, 637 irreducible k-points): 11 s on 4 vCPUs (AMD EPYC).", "Together these used 15 vCPU-minutes."]}}